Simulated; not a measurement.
{"material": "P4/nmm WO₃(001) on Fm-3m KF(100)", "family": "junctions of semiconductors and insulators", "design": {"substrate": "KF", "film": "WO3", "fit": 1}, "method": "One abrupt interface between two stoichiometric slabs in vacuum, at 0 K, with the film strained to the substrate. Indices are on the axes of each space group's standard setting. Each crystal was relaxed beforehand in r²SCAN+rVV10 in VASP. The learned potential PET-MAD ranked its faces and endings, and with D3 chose the arrangement, and but for magnetic metals and some other magnets set the film's thinning and inner displacements and each slab's far face, which DFT holds as they are. r²SCAN+rVV10 in our DFT code (PAW, 480 eV, dipole correction) relaxed up to 6 Å on each side of the interface, and the same atoms of each slab alone, for up to three pairs of endings. The values are those of the pair with the highest work of separation less the cost of its two cuts, which is the potential's less what the bare slabs gain in DFT. Band edges are those of the unstrained bulk crystals in HSE06, plus any spin–orbit shift from r²SCAN in VASP, lined up by the atoms' potentials in each slab's middle, and followed to the interface along any field there.", "check_against_measurements": {"summary": "The valence offsets were compared with published measurements on 103 pairs, whatever face was measured, and the conduction offsets on 40, many of them derived from measured gaps. They were 0.91 and 0.93 eV off (root mean square). Half of the valence offsets were within 0.38 eV, but 19 missed by over 1 eV, and the worst by 3.9 eV. Sorted afterwards, those with a face that is said to be made neutral by a partly filled plane, or with a warning of a field, did no better than predicting no change, and those with a gap of over 6 eV were about 1.2 eV off. The work and the dipole are unchecked. About a fifth of the library was added after this comparison: most of its magnets, ordered alloys and semimetals, every crystal of over 24 atoms, and those with Pr, Nd or a noble gas.", "properties": {"valence offset": {"bar": "missed, with a mean error in a change of 0.92 eV, against a bar of 0.35 and 1.76 for predicting no change", "least_change_taken_as_resolved": "0.95 eV"}, "conduction offset": {"bar": "missed, with a mean error in a change of 0.70 eV, against a bar of 0.35 and 1.42 for predicting no change", "least_change_taken_as_resolved": "0.95 eV"}}}, "known_limit": "Our DFT code often warns that a k-mesh, which is shifted off Γ, lacks the crystal's symmetry. For 107 bulk crystals with that warning, the HSE06 gaps were within 0.1 eV of VASP's. Its effect on the slabs is untested.", "warnings": ["Nothing tests how far the two crystals would react in time, or whether this interface could be grown. Other faces, endings or oxygen contents can give very different values."], "caution": "Some of these results are doubtful; see the notes after them.", "substrate": {"formula": "KF", "space_group": "Fm-3m", "lattice_lengths_A": [5.277, 5.277, 5.277], "face": "(100)", "cells_in_the_ending": 1, "outer_planes_before_relaxing": "KF, KF at 2.6 Å", "on_the_relaxed_bare_face": "each element's outermost atom lies at a depth of 0.0 Å for K and 0.0 Å for F", "hse06_gap_eV": 8.4, "r2scan_rvv10_gap_without_spin_orbit_coupling_eV": 6.93, "spin_orbit_coupling_included": false, "bare_ionisation_energy_eV": 7.68, "bare_electron_affinity_eV": -0.72}, "film": {"formula": "WO3", "space_group": "P4/nmm", "lattice_lengths_A": [5.302, 5.302, 3.92], "face": "(001)", "cells_in_the_ending": 1, "outer_planes_before_relaxing": "O, WO₄ at 2.0 Å, W at 2.3 Å (the cut goes through a plane of O₂, and leaves it partly filled, with O)", "on_the_relaxed_bare_face": "each element's outermost atom lies at a depth of 0.0 Å for O and 1.7 Å for W", "note": "The lattice lengths are the unstrained crystal's, and the bare levels the strained film's.", "hse06_gap_eV": 1.66, "r2scan_rvv10_gap_without_spin_orbit_coupling_eV": 0.94, "spin_orbit_coupling_included": true, "bare_ionisation_energy_eV": 8.82, "bare_electron_affinity_eV": 7.16}, "fit": "1 cell of WO₃(001) on 2 of KF(100), with [010] along [001], in 27.8 Å² and 76 atoms; the film is strained by −0.5% and −0.5% in the plane and +1.2% along its normal", "values": {"valence_offset_eV": -0.82, "conduction_offset_eV": -7.55, "work_of_separation_J_per_m2": 0.13, "shortest_distance_across_A": 3.07, "interface_dipole_eV": 0.32, "alignment": "staggered (type II), with the lower conduction edge in WO₃ and the higher valence edge in KF"}, "standard_errors": {"valence_offset_eV": 0.2, "conduction_offset_eV": 0.2, "interface_dipole_eV": 0.2}, "definitions": {"valence_offset_eV": "The film's valence edge less the substrate's.", "conduction_offset_eV": "The film's conduction edge less the substrate's.", "work_of_separation_J_per_m2": "The energy to part the interface into two relaxed slabs, with the film still strained.", "shortest_distance_across_A": "The shortest distance between an atom of the substrate and one of the film.", "interface_dipole_eV": "How far joining raises the film's levels against the substrate's, from where a common vacuum level puts them.", "standard_errors": "Rough allowances for tied endings, a field in a slab, charge in r²SCAN's bands or a semimetal's gap on the k-mesh. They aren't statistical, and leave out the method's own error."}, "search": ["the learned potential PET-MAD, with D3's dispersion, relaxed 32 placings, and has a work of separation of 0.28 J/m² for this one", "KF ends, before relaxing and in one cell of its face, in KF, KF at 2.6 Å", "WO₃ ends, before relaxing and in one cell of its face, in O, WO₄ at 2.0 Å, W at 2.3 Å (the cut goes through a plane of O₂, and leaves it partly filled, with O)"], "other_endings": [], "bonding": "shortest distance across 3.07 Å (O–K, the film's atom first); contacts within 1.17 times their covalent radii and 0.7 Å of both atoms' shortest: O–K 7.2 per nm² at 3.07–3.12 Å", "structure": {"cell_A": [[3.731, 3.731, 0.0], [-3.731, 3.731, 0.0], [0.0, 0.0, 56.0]], "symbols": "K F K F K F K F K F K F K F K F K F K F K F K F K F K F O W O O O O W O O W O O O O W O O W O O O O W O O W O O O O W O O W O O O O W O O W O O O O W O", "substrate_atoms": 28, "positions_from_the_learned_potential_A": [[0.0, 7.46, 6.72], [-1.87, 5.6, 6.74], [-1.86, 5.6, 9.36], [0.0, 0.01, 9.35], [0.0, 0.0, 12.01], [1.87, 1.87, 12.01], [1.87, 1.87, 14.65], [0.0, 0.0, 14.65], [0.0, 0.0, 17.28], [1.87, 1.87, 17.28], [-1.87, 5.58, 19.97], [0.01, 7.44, 19.9], [0.01, 7.4, 22.66], [1.82, 1.84, 22.52], [0.0, 3.73, 6.72], [1.87, 5.6, 6.74], [-1.86, 1.87, 9.36], [0.0, 3.74, 9.35], [0.0, 3.73, 12.01], [1.87, 5.6, 12.01], [-1.87, 1.87, 14.65], [0.0, 3.73, 14.65], [0.0, 3.73, 17.28], [-1.87, 1.87, 17.28], [-1.85, 1.85, 19.97], [0.01, 3.73, 19.9], [0.01, 3.75, 22.65], [-1.8, 1.84, 22.52], [0.01, 1.81, 49.28], [0.02, 1.8, 47.6], [1.84, 5.61, 47.3], [-0.07, 7.37, 47.29], [-1.82, 5.46, 47.3], [0.08, 3.7, 47.3], [0.02, 5.53, 46.86], [0.01, 1.81, 45.24], [0.01, 5.53, 45.14], [0.01, 1.8, 43.5], [1.88, 5.58, 43.18], [-0.03, 7.4, 43.18], [-1.85, 5.49, 43.18], [0.06, 3.67, 43.18], [0.01, 5.53, 42.86], [0.01, 1.81, 41.25], [0.01, 5.54, 41.14], [0.01, 1.8, 39.53], [1.88, 5.58, 39.21], [-0.03, 7.4, 39.21], [-1.85, 5.49, 39.21], [0.06, 3.67, 39.21], [0.01, 5.53, 38.89], [0.01, 1.81, 37.28], [0.01, 5.54, 37.17], [0.01, 1.8, 35.56], [1.88, 5.58, 35.24], [-0.03, 7.4, 35.24], [-1.85, 5.49, 35.24], [0.06, 3.67, 35.24], [0.01, 5.53, 34.92], [0.01, 1.81, 33.31], [0.01, 5.54, 33.21], [0.01, 1.8, 31.6], [1.88, 5.58, 31.28], [-0.03, 7.4, 31.28], [-1.85, 5.49, 31.28], [0.06, 3.67, 31.27], [0.01, 5.53, 30.95], [0.01, 1.81, 29.3], [0.01, 5.53, 29.21], [0.02, 1.8, 27.59], [-1.81, 1.84, 27.15], [-0.02, 7.44, 27.16], [-1.89, 5.52, 27.15], [0.04, 3.64, 27.14], [0.02, 5.53, 26.84], [0.01, 5.55, 25.15]], "relaxed_positions_A": [[0.0, 7.46, 6.72], [-1.87, 5.6, 6.74], [-1.86, 5.6, 9.36], [0.0, 0.01, 9.35], [0.0, 0.0, 12.01], [1.87, 1.87, 12.01], [1.87, 1.87, 14.65], [0.0, 0.0, 14.65], [0.0, 0.0, 17.28], [1.87, 1.87, 17.28], [-1.88, 5.59, 19.94], [0.0, 7.44, 19.95], [0.01, 7.4, 22.59], [1.82, 1.85, 22.56], [0.0, 3.73, 6.72], [1.87, 5.6, 6.74], [-1.86, 1.87, 9.36], [0.0, 3.74, 9.35], [0.0, 3.73, 12.01], [1.87, 5.6, 12.01], [-1.87, 1.87, 14.65], [0.0, 3.73, 14.65], [0.0, 3.73, 17.28], [-1.87, 1.87, 17.28], [-1.85, 1.86, 19.93], [0.0, 3.74, 19.95], [0.01, 3.76, 22.59], [-1.8, 1.85, 22.56], [0.01, 1.81, 49.2], [0.02, 1.81, 47.52], [1.84, 5.61, 47.21], [-0.07, 7.37, 47.21], [-1.82, 5.46, 47.21], [0.08, 3.71, 47.21], [0.02, 5.54, 46.77], [0.01, 1.81, 45.15], [0.01, 5.54, 45.06], [0.01, 1.81, 43.42], [1.88, 5.58, 43.1], [-0.03, 7.4, 43.1], [-1.85, 5.5, 43.1], [0.06, 3.67, 43.09], [0.01, 5.54, 42.77], [0.01, 1.81, 41.16], [0.01, 5.54, 41.06], [0.01, 1.81, 39.45], [1.88, 5.58, 39.13], [-0.03, 7.4, 39.13], [-1.85, 5.5, 39.13], [0.06, 3.67, 39.13], [0.01, 5.54, 38.81], [0.01, 1.81, 37.2], [0.01, 5.54, 37.09], [0.01, 1.81, 35.48], [1.88, 5.58, 35.16], [-0.03, 7.4, 35.16], [-1.85, 5.5, 35.16], [0.06, 3.67, 35.16], [0.01, 5.54, 34.84], [0.01, 1.81, 33.23], [0.01, 5.54, 33.12], [0.01, 1.81, 31.51], [1.88, 5.58, 31.2], [-0.03, 7.4, 31.2], [-1.85, 5.5, 31.19], [0.06, 3.67, 31.19], [0.01, 5.54, 30.87], [0.01, 1.81, 29.24], [0.01, 5.54, 29.14], [0.01, 1.81, 27.52], [-1.82, 1.86, 27.08], [-0.03, 7.44, 27.08], [-1.89, 5.51, 27.09], [0.05, 3.65, 27.08], [0.01, 5.54, 26.77], [0.01, 5.54, 25.09]], "largest_force_eV_per_A": 0.064}, "notes_on_the_results": {"warnings": ["WO₃'s bare levels, and so the dipole, are those of its partly filled plane, and may be far from a real surface's. So may the line-up, where the crystals hardly bond.", "In r²SCAN's narrower gaps the two crystals' bands overlap, so charge that passes between them may make the offsets too small."]}, "run_times": ["structure search with the learned potential PET-MAD and D3 (76 atoms): 204 s on 16 vCPUs (AMD EPYC).", "r²SCAN+rVV10 potentials and edges of a bulk crystal in our DFT code, 2 runs (2 to 8 atoms): 5 to 8 s each on 16 vCPUs (AMD EPYC, Intel Xeon).", "HSE06 band edges of a bulk crystal in our DFT code, 2 runs (2 to 8 atoms): 5 s each on 16 vCPUs (AMD EPYC).", "r²SCAN+rVV10 relaxation of a slab in our DFT code, 3 runs (28 to 76 atoms): 68 to 446 s each on 16 vCPUs (AMD EPYC, Intel Xeon).", "r²SCAN+rVV10 single point of a slab in our DFT code, 3 runs (28 to 76 atoms): 8 to 65 s each on 16 vCPUs (AMD EPYC)."]}